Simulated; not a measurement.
{"material": "Cmcm La₃TaO₇(001) on Pa-3 MgSe₂(100)", "family": "junctions of semiconductors and insulators", "design": {"substrate": "MgSe2", "film": "La3TaO7", "fit": 1}, "method": "One abrupt interface between two stoichiometric slabs in vacuum, at 0 K, with the film strained to the substrate. Indices are on the axes of each space group's standard setting. Each crystal was relaxed beforehand in r²SCAN+rVV10 in VASP. The learned potential PET-MAD ranked its faces and endings, and with D3 chose the arrangement, and but for magnetic metals and some other magnets set the film's thinning and inner displacements and each slab's far face, which DFT holds as they are. r²SCAN+rVV10 in our DFT code (PAW, 480 eV, dipole correction) relaxed up to 6 Å on each side of the interface, and the same atoms of each slab alone, for up to three pairs of endings. The values are those of the pair with the highest work of separation less the cost of its two cuts, which is the potential's less what the bare slabs gain in DFT. Band edges are those of the unstrained bulk crystals in HSE06, plus any spin–orbit shift from r²SCAN in VASP, lined up by the atoms' potentials in each slab's middle, and followed to the interface along any field there.", "check_against_measurements": {"summary": "The valence offsets were compared with published measurements on 103 pairs, whatever face was measured, and the conduction offsets on 40, many of them derived from measured gaps. They were 0.91 and 0.93 eV off (root mean square). Half of the valence offsets were within 0.38 eV, but 19 missed by over 1 eV, and the worst by 3.9 eV. Sorted afterwards, those with a face that is said to be made neutral by a partly filled plane, or with a warning of a field, did no better than predicting no change, and those with a gap of over 6 eV were about 1.2 eV off. The work and the dipole are unchecked. About a fifth of the library was added after this comparison: most of its magnets, ordered alloys and semimetals, every crystal of over 24 atoms, and those with Pr, Nd or a noble gas.", "properties": {"valence offset": {"bar": "missed, with a mean error in a change of 0.92 eV, against a bar of 0.35 and 1.76 for predicting no change", "least_change_taken_as_resolved": "0.95 eV"}, "conduction offset": {"bar": "missed, with a mean error in a change of 0.70 eV, against a bar of 0.35 and 1.42 for predicting no change", "least_change_taken_as_resolved": "0.95 eV"}}}, "warnings": ["Nothing tests how far the two crystals would react in time, or whether this interface could be grown. Other faces, endings or oxygen contents can give very different values."], "caution": "Some of these results are doubtful; see the notes after them.", "substrate": {"formula": "MgSe2", "space_group": "Pa-3", "lattice_lengths_A": [6.441, 6.441, 6.441], "face": "(100)", "cells_in_the_ending": 1, "outer_planes_before_relaxing": "Se₂, Mg₂ at 0.7 Å, Se₂ at 1.4 Å", "on_the_relaxed_bare_face": "each element's outermost atom lies at a depth of 0.0 Å for Se and 0.9 Å for Mg", "hse06_gap_eV": 2.67, "r2scan_rvv10_gap_without_spin_orbit_coupling_eV": 2.09, "spin_orbit_coupling_included": true, "bare_ionisation_energy_eV": 5.95, "bare_electron_affinity_eV": 3.29}, "film": {"formula": "La3TaO7", "space_group": "Cmcm", "lattice_lengths_A": [11.17, 7.529, 7.749], "face": "(001)", "cells_in_the_ending": 1, "outer_planes_before_relaxing": "LaTaO₂, O₂ at 0.5 Å, La₂O₃ at 2.2 Å", "on_the_relaxed_bare_face": "each element's outermost atom lies at a depth of 0.0 Å for O, 1.1 Å for La and 1.2 Å for Ta", "note": "The lattice lengths are the unstrained crystal's, and the bare levels the strained film's.", "hse06_gap_eV": 4.93, "r2scan_rvv10_gap_without_spin_orbit_coupling_eV": 3.94, "spin_orbit_coupling_included": true, "bare_ionisation_energy_eV": 7.1, "bare_electron_affinity_eV": 2.18}, "fit": "3 cells of La₃TaO₇(001) on 3 of MgSe₂(100), with [1-10] along [010], in 124.5 Å² and 273 atoms; the film is strained by +3.8% and −4.9% in the plane and +1.4% along its normal", "values": {"valence_offset_eV": -1.53, "conduction_offset_eV": 0.73, "work_of_separation_J_per_m2": 0.67, "shortest_distance_across_A": 1.93, "interface_dipole_eV": -0.38, "alignment": "straddling (type I), with the lower conduction edge in MgSe₂ and the higher valence edge in MgSe₂"}, "standard_errors": {}, "definitions": {"valence_offset_eV": "The film's valence edge less the substrate's.", "conduction_offset_eV": "The film's conduction edge less the substrate's.", "work_of_separation_J_per_m2": "The energy to part the interface into two relaxed slabs, with the film still strained.", "shortest_distance_across_A": "The shortest distance between an atom of the substrate and one of the film.", "interface_dipole_eV": "How far joining raises the film's levels against the substrate's, from where a common vacuum level puts them."}, "search": ["the learned potential PET-MAD, with D3's dispersion, relaxed 32 placings of 2 pairs of endings, and has a work of separation of 0.68 J/m² for this one", "MgSe₂ ends, before relaxing and in one cell of its face, in Se₂, Mg₂ at 0.7 Å, Se₂ at 1.4 Å", "La₃TaO₇ ends, before relaxing and in one cell of its face, in LaTaO₂, O₂ at 0.5 Å, La₂O₃ at 2.2 Å"], "other_endings": ["in the same DFT with La₃TaO₇ ending in La₂O₃, LaTaO₂ at 1.8 Å, O₂ at 2.2 Å, which ranks 0.16 J/m² behind: valence offset −0.28 eV, conduction offset +1.98 eV, dipole −1.31 eV and work of separation 0.53 J/m², with a bare ionisation energy of 4.92 eV for La₃TaO₇ and O–Mg nearest across (its joined cell's furthest atom, of O, moved 1.10 Å)"], "bonding": "shortest distance across 1.93 Å (O–Mg, the film's atom first); contacts within 1.17 times their covalent radii and 0.7 Å of both atoms' shortest: O–Mg 1.6 per nm² at 1.93–1.94 Å, Ta–Se 1.6 per nm² at 2.85–3.08 Å, La–Se 3.2 per nm² at 3.10–3.56 Å, La–Mg 0.8 per nm² at 3.86 Å", "structure": {"cell_A": [[6.441, 0.0, 0.0], [0.0, 19.323, 0.0], [0.0, 0.0, 51.2]], "symbols": "Se Se Mg Mg Se Se Se Se Mg Mg Se Se Se Se Mg Mg Se Se Se Se Mg Mg Se Se Se Se Mg Mg Se Se Se Se Mg Mg Se Se Se Se Mg Mg Se Se Se Se Mg Mg Se Se Se Se Mg Mg Se Se Se Se Mg Mg Se Se Se Se Mg Mg Se Se Se Se Mg Mg Se Se Se Se Mg Mg Se Se Se Se Mg Mg Se Se Se Se Mg Mg Se Se Se Se Mg Mg Se Se Se Se Mg Mg Se Se Se Se Mg Mg Se Se La La O O O O O La Ta O O La La O O O O O La Ta O O La La O O O O O La Ta O O La La O O O O O La Ta O O La La O O O O O La Ta O O La La O O O O O La Ta O O La La O O O O O La Ta O O La La O O O O O La Ta O O La La O O O O O La Ta O O La La O O O O O La Ta O O La La O O O O O La Ta O O La La O O O O O La Ta O O La La O O O O O La Ta O O La La O O O O O La Ta O O La La O O O O O La Ta O O", "substrate_atoms": 108, "positions_from_the_learned_potential_A": [[3.93, 4.03, 6.73], [5.73, 0.81, 6.73], [6.32, 3.25, 7.66], [3.34, 0.03, 7.66], [2.53, 2.61, 8.05], [0.69, 5.83, 8.05], [3.93, 5.73, 10.09], [5.73, 2.51, 10.08], [0.03, 19.31, 10.68], [3.18, 3.2, 10.68], [2.53, 0.69, 11.4], [0.69, 3.91, 11.4], [3.91, 3.91, 13.25], [5.76, 0.69, 13.25], [0.0, 3.22, 13.94], [3.22, 0.0, 13.94], [2.53, 2.53, 14.62], [0.69, 5.76, 14.62], [3.91, 5.76, 16.47], [5.76, 2.53, 16.47], [0.0, 0.0, 17.16], [3.22, 3.22, 17.16], [2.53, 0.69, 17.84], [0.69, 3.91, 17.84], [3.95, 3.89, 19.7], [5.76, 0.73, 19.71], [0.04, 3.27, 20.39], [3.24, 19.32, 20.36], [2.56, 2.5, 21.03], [0.69, 5.78, 21.16], [4.08, 5.82, 22.89], [5.85, 2.48, 23.11], [0.05, 19.18, 23.48], [3.32, 3.3, 23.4], [2.49, 0.72, 24.3], [0.91, 3.99, 24.2], [3.93, 10.47, 6.73], [5.73, 7.25, 6.73], [6.32, 9.69, 7.66], [3.34, 6.47, 7.66], [2.53, 9.05, 8.05], [0.69, 12.27, 8.05], [3.93, 12.17, 10.09], [5.73, 8.95, 10.08], [0.03, 6.42, 10.68], [3.18, 9.64, 10.68], [2.53, 7.13, 11.4], [0.69, 10.35, 11.4], [3.91, 10.35, 13.25], [5.76, 7.13, 13.25], [0.0, 9.66, 13.94], [3.22, 6.44, 13.94], [2.53, 8.98, 14.62], [0.69, 12.2, 14.62], [3.91, 12.2, 16.47], [5.76, 8.98, 16.47], [0.0, 6.44, 17.16], [3.22, 9.66, 17.16], [2.53, 7.13, 17.84], [0.69, 10.35, 17.84], [3.91, 10.35, 19.69], [5.78, 7.11, 19.71], [6.42, 9.66, 20.41], [3.22, 6.41, 20.35], [2.5, 8.93, 20.97], [0.66, 12.23, 21.11], [3.89, 12.31, 23.01], [5.84, 8.98, 23.04], [6.43, 6.54, 24.08], [3.2, 9.71, 23.32], [2.75, 7.08, 24.38], [0.76, 10.43, 24.36], [3.93, 16.91, 6.73], [5.73, 13.7, 6.73], [6.32, 16.13, 7.66], [3.34, 12.91, 7.66], [2.53, 15.49, 8.05], [0.69, 18.71, 8.05], [3.93, 18.61, 10.09], [5.73, 15.39, 10.08], [0.03, 12.86, 10.68], [3.18, 16.08, 10.68], [2.53, 13.57, 11.4], [0.69, 16.79, 11.4], [3.91, 16.79, 13.25], [5.76, 13.57, 13.25], [0.0, 16.1, 13.94], [3.22, 12.88, 13.94], [2.53, 15.42, 14.62], [0.69, 18.64, 14.62], [3.91, 18.64, 16.47], [5.76, 15.42, 16.47], [0.0, 12.88, 17.16], [3.22, 16.1, 17.16], [2.53, 13.57, 17.84], [0.69, 16.79, 17.84], [3.87, 16.83, 19.63], [5.71, 13.54, 19.68], [6.36, 16.11, 20.29], [3.2, 12.84, 20.4], [2.44, 15.39, 20.87], [0.71, 18.63, 21.01], [3.86, 18.59, 23.04], [5.6, 15.58, 22.77], [6.41, 13.12, 23.6], [2.94, 16.08, 23.26], [2.58, 13.78, 24.37], [0.51, 16.74, 24.37], [5.06, 19.17, 44.43], [1.42, 16.45, 44.39], [2.59, 18.69, 44.47], [5.67, 17.01, 44.37], [5.26, 2.13, 44.44], [0.38, 0.29, 42.83], [2.58, 1.84, 42.84], [4.59, 15.69, 42.64], [2.3, 19.17, 42.62], [4.21, 18.9, 42.31], [1.93, 17.23, 42.28], [5.92, 18.95, 40.59], [3.39, 2.6, 40.59], [2.07, 0.21, 40.61], [5.61, 1.99, 40.6], [5.65, 16.61, 40.63], [4.22, 18.67, 38.89], [1.98, 17.17, 38.91], [4.47, 15.9, 38.66], [2.32, 19.13, 38.66], [0.42, 0.25, 38.43], [2.66, 1.75, 38.41], [5.18, 19.26, 36.69], [1.27, 16.32, 36.69], [2.55, 18.75, 36.69], [5.48, 16.91, 36.7], [5.42, 2.3, 36.69], [0.42, 0.25, 34.96], [2.67, 1.75, 34.98], [4.46, 15.9, 34.73], [2.32, 19.13, 34.73], [4.22, 18.67, 34.5], [1.98, 17.17, 34.49], [5.9, 18.98, 32.76], [3.37, 2.61, 32.77], [2.09, 0.18, 32.77], [5.6, 2.01, 32.76], [5.66, 16.62, 32.77], [4.25, 18.83, 30.99], [1.98, 17.22, 31.09], [4.65, 15.67, 30.72], [2.36, 19.13, 30.81], [0.44, 0.31, 30.56], [2.65, 1.82, 30.61], [5.22, 19.21, 28.69], [1.45, 16.26, 28.87], [2.51, 18.71, 28.87], [5.62, 16.9, 28.87], [5.5, 2.23, 28.74], [0.4, 0.42, 26.91], [2.68, 1.64, 27.39], [4.92, 15.97, 26.78], [2.29, 19.05, 26.94], [4.07, 18.29, 26.7], [1.47, 17.33, 26.81], [0.77, 6.29, 44.43], [3.56, 3.57, 44.39], [4.74, 5.81, 44.47], [1.38, 4.12, 44.37], [0.97, 8.57, 44.44], [2.53, 6.73, 42.83], [4.73, 8.28, 42.84], [0.3, 2.81, 42.64], [4.44, 6.29, 42.62], [6.35, 6.02, 42.31], [4.07, 4.35, 42.28], [1.63, 6.07, 40.59], [5.54, 9.04, 40.59], [4.21, 6.65, 40.61], [1.32, 8.43, 40.6], [1.36, 3.72, 40.63], [6.37, 5.79, 38.89], [4.12, 4.29, 38.91], [0.17, 3.02, 38.66], [4.47, 6.24, 38.66], [2.57, 6.69, 38.43], [4.81, 8.19, 38.41], [0.88, 6.38, 36.69], [3.42, 3.44, 36.69], [4.7, 5.87, 36.69], [1.19, 4.03, 36.7], [1.12, 8.74, 36.69], [2.57, 6.69, 34.96], [4.81, 8.19, 34.98], [0.17, 3.02, 34.73], [4.47, 6.25, 34.73], [6.37, 5.79, 34.5], [4.13, 4.29, 34.49], [1.61, 6.1, 32.76], [5.52, 9.05, 32.77], [4.24, 6.62, 32.77], [1.3, 8.45, 32.76], [1.36, 3.74, 32.77], [6.4, 6.47, 31.06], [4.62, 4.3, 30.96], [0.27, 2.8, 30.76], [4.5, 6.31, 30.79], [2.6, 6.1, 30.5], [4.37, 8.31, 30.61], [0.9, 6.34, 28.81], [3.56, 3.52, 28.82], [4.85, 6.1, 28.77], [1.23, 3.96, 28.79], [0.99, 8.74, 28.91], [2.38, 6.98, 27.22], [4.47, 8.51, 27.24], [0.57, 2.67, 26.98], [4.25, 6.47, 26.92], [5.85, 6.49, 25.94], [3.85, 4.61, 26.76], [2.91, 12.73, 44.43], [5.71, 10.01, 44.39], [0.44, 12.25, 44.47], [3.53, 10.57, 44.37], [3.12, 15.01, 44.44], [4.68, 13.18, 42.83], [0.43, 14.73, 42.84], [2.44, 9.25, 42.64], [0.15, 12.73, 42.62], [2.06, 12.46, 42.31], [6.22, 10.79, 42.28], [3.77, 12.51, 40.59], [1.24, 15.48, 40.59], [6.36, 13.09, 40.61], [3.47, 14.87, 40.6], [3.51, 10.16, 40.63], [2.07, 12.23, 38.89], [6.27, 10.73, 38.91], [2.32, 9.46, 38.66], [0.17, 12.68, 38.66], [4.71, 13.14, 38.43], [0.52, 14.63, 38.41], [3.03, 12.82, 36.69], [5.56, 9.88, 36.69], [0.41, 12.31, 36.69], [3.33, 10.47, 36.7], [3.27, 15.18, 36.69], [4.71, 13.14, 34.96], [0.52, 14.64, 34.98], [2.32, 9.46, 34.73], [0.17, 12.69, 34.73], [2.07, 12.23, 34.5], [6.28, 10.73, 34.49], [3.76, 12.54, 32.76], [1.23, 15.49, 32.77], [6.39, 13.06, 32.77], [3.45, 14.89, 32.76], [3.51, 10.18, 32.77], [2.09, 12.27, 31.06], [6.21, 10.75, 31.15], [2.19, 9.61, 30.87], [0.19, 12.65, 30.79], [4.71, 13.18, 30.53], [0.5, 14.67, 30.62], [2.99, 12.74, 28.68], [5.4, 9.87, 28.87], [0.48, 12.21, 28.97], [3.16, 10.47, 28.96], [3.5, 15.09, 28.49], [5.83, 13.62, 25.39], [0.22, 14.52, 27.7], [2.33, 9.35, 27.05], [0.0, 12.79, 26.93], [1.59, 11.81, 26.73], [4.88, 11.86, 27.4]], "relaxed_positions_A": [[3.93, 4.03, 6.73], [5.73, 0.81, 6.73], [6.32, 3.25, 7.66], [3.34, 0.03, 7.66], [2.53, 2.61, 8.05], [0.69, 5.83, 8.05], [3.93, 5.73, 10.09], [5.73, 2.51, 10.08], [0.03, 19.31, 10.68], [3.18, 3.2, 10.68], [2.53, 0.69, 11.4], [0.69, 3.91, 11.4], [3.91, 3.91, 13.25], [5.76, 0.69, 13.25], [0.0, 3.22, 13.94], [3.22, 0.0, 13.94], [2.53, 2.53, 14.62], [0.69, 5.76, 14.62], [3.91, 5.76, 16.47], [5.76, 2.53, 16.47], [0.0, 0.0, 17.16], [3.22, 3.22, 17.16], [2.53, 0.69, 17.84], [0.69, 3.91, 17.84], [3.94, 3.88, 19.7], [5.77, 0.73, 19.73], [0.04, 3.27, 20.43], [3.24, 19.32, 20.4], [2.58, 2.51, 21.08], [0.69, 5.78, 21.16], [4.06, 5.82, 22.9], [5.85, 2.49, 23.13], [0.06, 19.2, 23.61], [3.32, 3.32, 23.5], [2.52, 0.73, 24.34], [0.88, 4.02, 24.22], [3.93, 10.47, 6.73], [5.73, 7.25, 6.73], [6.32, 9.69, 7.66], [3.34, 6.47, 7.66], [2.53, 9.05, 8.05], [0.69, 12.27, 8.05], [3.93, 12.17, 10.09], [5.73, 8.95, 10.08], [0.03, 6.42, 10.68], [3.18, 9.64, 10.68], [2.53, 7.13, 11.4], [0.69, 10.35, 11.4], [3.91, 10.35, 13.25], [5.76, 7.13, 13.25], [0.0, 9.66, 13.94], [3.22, 6.44, 13.94], [2.53, 8.98, 14.62], [0.69, 12.2, 14.62], [3.91, 12.2, 16.47], [5.76, 8.98, 16.47], [0.0, 6.44, 17.16], [3.22, 9.66, 17.16], [2.53, 7.13, 17.84], [0.69, 10.35, 17.84], [3.91, 10.35, 19.69], [5.78, 7.1, 19.71], [6.41, 9.66, 20.43], [3.23, 6.4, 20.37], [2.51, 8.93, 20.98], [0.65, 12.23, 21.12], [3.87, 12.28, 23.03], [5.83, 8.99, 23.03], [6.42, 6.57, 24.12], [3.17, 9.69, 23.35], [2.74, 7.12, 24.37], [0.73, 10.42, 24.4], [3.93, 16.91, 6.73], [5.73, 13.7, 6.73], [6.32, 16.13, 7.66], [3.34, 12.91, 7.66], [2.53, 15.49, 8.05], [0.69, 18.71, 8.05], [3.93, 18.61, 10.09], [5.73, 15.39, 10.08], [0.03, 12.86, 10.68], [3.18, 16.08, 10.68], [2.53, 13.57, 11.4], [0.69, 16.79, 11.4], [3.91, 16.79, 13.25], [5.76, 13.57, 13.25], [0.0, 16.1, 13.94], [3.22, 12.88, 13.94], [2.53, 15.42, 14.62], [0.69, 18.64, 14.62], [3.91, 18.64, 16.47], [5.76, 15.42, 16.47], [0.0, 12.88, 17.16], [3.22, 16.1, 17.16], [2.53, 13.57, 17.84], [0.69, 16.79, 17.84], [3.87, 16.83, 19.63], [5.72, 13.54, 19.69], [6.37, 16.12, 20.31], [3.21, 12.84, 20.43], [2.45, 15.4, 20.89], [0.7, 18.65, 21.06], [3.89, 18.59, 23.06], [5.63, 15.57, 22.77], [6.39, 13.11, 23.64], [2.96, 16.09, 23.29], [2.54, 13.77, 24.34], [0.52, 16.72, 24.39], [5.06, 19.18, 44.47], [1.42, 16.45, 44.43], [2.59, 18.69, 44.51], [5.68, 17.01, 44.41], [5.27, 2.13, 44.47], [0.39, 0.3, 42.87], [2.58, 1.85, 42.87], [4.59, 15.69, 42.68], [2.3, 19.17, 42.65], [4.21, 18.9, 42.35], [1.93, 17.24, 42.32], [5.92, 18.96, 40.63], [3.4, 2.6, 40.63], [2.07, 0.21, 40.64], [5.62, 1.99, 40.64], [5.66, 16.61, 40.67], [4.22, 18.67, 38.93], [1.98, 17.18, 38.94], [4.47, 15.9, 38.7], [2.32, 19.13, 38.7], [0.42, 0.26, 38.47], [2.67, 1.76, 38.45], [5.18, 19.27, 36.73], [1.27, 16.32, 36.73], [2.56, 18.75, 36.73], [5.48, 16.91, 36.74], [5.42, 2.3, 36.73], [0.42, 0.26, 35.0], [2.67, 1.76, 35.02], [4.47, 15.9, 34.77], [2.32, 19.13, 34.77], [4.22, 18.68, 34.54], [1.98, 17.17, 34.53], [5.91, 18.98, 32.8], [3.38, 2.61, 32.81], [2.1, 0.18, 32.81], [5.6, 2.01, 32.8], [5.66, 16.62, 32.81], [4.25, 18.82, 31.0], [2.0, 17.21, 31.12], [4.63, 15.7, 30.78], [2.35, 19.14, 30.86], [0.44, 0.3, 30.58], [2.67, 1.81, 30.62], [5.2, 19.23, 28.74], [1.45, 16.27, 28.92], [2.51, 18.7, 28.9], [5.61, 16.92, 28.9], [5.5, 2.23, 28.76], [0.41, 0.44, 26.81], [2.67, 1.64, 27.43], [4.94, 16.0, 26.86], [2.28, 19.05, 26.99], [4.06, 18.3, 26.71], [1.45, 17.33, 26.83], [0.77, 6.29, 44.47], [3.57, 3.57, 44.43], [4.74, 5.81, 44.51], [1.38, 4.13, 44.41], [0.97, 8.57, 44.47], [2.53, 6.74, 42.87], [4.73, 8.29, 42.87], [0.3, 2.81, 42.68], [4.45, 6.29, 42.65], [6.36, 6.02, 42.35], [4.08, 4.36, 42.32], [1.63, 6.07, 40.63], [5.54, 9.04, 40.63], [4.22, 6.65, 40.64], [1.32, 8.43, 40.64], [1.36, 3.73, 40.67], [6.37, 5.79, 38.93], [4.13, 4.29, 38.94], [0.18, 3.02, 38.7], [4.47, 6.25, 38.7], [2.57, 6.7, 38.47], [4.82, 8.2, 38.45], [0.89, 6.38, 36.73], [3.42, 3.44, 36.73], [4.71, 5.87, 36.73], [1.19, 4.03, 36.74], [1.13, 8.74, 36.73], [2.57, 6.7, 35.0], [4.82, 8.2, 35.02], [0.17, 3.02, 34.77], [4.47, 6.25, 34.77], [6.37, 5.79, 34.54], [4.13, 4.29, 34.53], [1.61, 6.1, 32.8], [5.52, 9.06, 32.81], [4.24, 6.62, 32.81], [1.31, 8.45, 32.8], [1.37, 3.74, 32.81], [6.42, 6.38, 31.07], [4.59, 4.28, 31.0], [0.25, 2.83, 30.81], [4.5, 6.31, 30.85], [2.61, 6.09, 30.51], [4.41, 8.29, 30.63], [0.91, 6.35, 28.83], [3.56, 3.53, 28.86], [4.86, 6.08, 28.8], [1.23, 3.97, 28.81], [1.0, 8.74, 28.93], [2.39, 6.99, 27.21], [4.48, 8.52, 27.26], [0.56, 2.69, 27.01], [4.26, 6.47, 26.97], [5.85, 6.49, 25.97], [3.83, 4.63, 26.76], [2.92, 12.74, 44.47], [5.71, 10.01, 44.43], [0.45, 12.25, 44.51], [3.53, 10.57, 44.41], [3.12, 15.01, 44.47], [4.68, 13.18, 42.87], [0.44, 14.73, 42.87], [2.45, 9.25, 42.68], [0.15, 12.73, 42.65], [2.06, 12.46, 42.35], [6.22, 10.8, 42.32], [3.78, 12.51, 40.63], [1.25, 15.48, 40.63], [6.36, 13.1, 40.64], [3.47, 14.87, 40.64], [3.51, 10.17, 40.67], [2.08, 12.23, 38.93], [6.27, 10.73, 38.94], [2.32, 9.46, 38.7], [0.18, 12.69, 38.7], [4.72, 13.14, 38.47], [0.52, 14.64, 38.45], [3.03, 12.83, 36.73], [5.57, 9.88, 36.73], [0.41, 12.31, 36.73], [3.34, 10.47, 36.74], [3.27, 15.18, 36.73], [4.72, 13.14, 35.0], [0.52, 14.64, 35.02], [2.32, 9.46, 34.77], [0.18, 12.69, 34.77], [2.08, 12.24, 34.54], [6.28, 10.73, 34.53], [3.76, 12.54, 32.8], [1.23, 15.5, 32.81], [6.39, 13.07, 32.81], [3.45, 14.89, 32.8], [3.51, 10.18, 32.81], [2.09, 12.27, 31.08], [6.21, 10.75, 31.17], [2.2, 9.63, 30.92], [0.18, 12.68, 30.83], [4.71, 13.19, 30.56], [0.51, 14.67, 30.65], [2.98, 12.74, 28.74], [5.43, 9.91, 28.91], [0.47, 12.21, 29.0], [3.17, 10.47, 29.0], [3.5, 15.1, 28.52], [5.84, 13.62, 25.41], [0.24, 14.54, 27.73], [2.35, 9.37, 27.1], [-0.0, 12.81, 26.98], [1.58, 11.81, 26.74], [4.86, 11.88, 27.43]], "largest_force_eV_per_A": 0.047}, "notes_on_the_results": {"warnings": ["The joined cell has rearranged, moving an atom of O in La₃TaO₇ by 2.1 Å, and another search could end elsewhere.", "Alone, the slab of La₃TaO₇ has rearranged, moving an atom of O by 1.8 Å. Its bare levels are that slab's, and the work is measured against it."]}, "run_times": ["structure search with the learned potential PET-MAD and D3 (273 atoms): 869 s on 16 vCPUs (AMD EPYC).", "r²SCAN+rVV10 potentials and edges of a bulk crystal in our DFT code, 2 runs (12 to 22 atoms): 7 to 12 s each on 16 vCPUs (AMD EPYC, Intel Xeon).", "HSE06 band edges of a bulk crystal in our DFT code (12 atoms): 14 s on 16 vCPUs (AMD EPYC).", "HSE06 band edges of a bulk crystal in our DFT code (22 atoms): 7 s on 60 vCPUs (AMD EPYC).", "r²SCAN+rVV10 relaxation of a slab in our DFT code, 3 runs (273 atoms): 1,151 to 3,980 s each on 60 vCPUs (AMD EPYC, Intel Xeon).", "r²SCAN+rVV10 single point of a slab in our DFT code, 2 runs (273 atoms): 513 to 720 s each on 60 vCPUs (AMD EPYC, Intel Xeon).", "r²SCAN+rVV10 relaxation of a slab in our DFT code, 3 runs (108 to 165 atoms): 130 to 761 s each on 16 vCPUs (AMD EPYC).", "r²SCAN+rVV10 single point of a slab in our DFT code, 3 runs (108 to 165 atoms): 171 to 295 s each on 16 vCPUs (AMD EPYC, Intel Xeon)."]}